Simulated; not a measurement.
{"formula": "GdThPd2", "space_group": "Amm2", "property": "plasma frequency and Fermi velocity", "method": {"name": "r²SCAN", "program": "The DFT code and BoltzTraP2 26.3.1", "known_error": "In our tests on 28 metals, its plasma frequencies missed the measured ones by 13% in the median and were mostly too high, most of all in the magnets Fe and FeSn, at 1.7 and 2.6 times the measured."}, "notes": ["BoltzTraP2 interpolated the bands from 369 irreducible k-points. The sums over the Fermi surface are at 300 K, without spin–orbit coupling. The plasma frequency is Drude's, unscreened. All electrons are taken to have one mean free path λ, which isn't calculated. Correlations that make electrons heavier are left out.", "These are the figures of the magnetic order that is given, and can change much with that order.", "The remaining notes are on the crystal's structure and ground state.", "r²SCAN can choose the wrong magnetic order in a metal."], "structure": {"cell": {"a": 4.544, "b": 3.809, "c": 10.95}, "sites": [["Gd", "2a", 0, 0, 0], ["Th", "2b", 0.5, 0, 0.2724], ["Pd", "2a", 0, 0, 0.728], ["Pd", "2b", 0.5, 0, 0.5495]], "relaxed_in": "r²SCAN", "starting_structure": "a guess, made by putting other elements into another crystal's structure, and relaxing or resizing it with learned potentials"}, "values": {"plasma_frequency_eV": 4.19, "rms_fermi_velocity_1e5_m_per_s": 4.65, "resistivity_times_mean_free_path_1e-16_ohm_m2": 14.1, "lowest_plasma_frequency_eV": 3.89, "highest_plasma_frequency_eV": 4.47, "resistivity_times_mean_free_path_along_best_axis_1e-16_ohm_m2": 12.6, "resistivity_times_mean_free_path_along_worst_axis_1e-16_ohm_m2": 16.1, "spin_polarisation_of_current_percent": -13}, "ground_state": {"method": "r²SCAN", "program": "dft", "energy_above_hull_meV_per_atom": 0, "magnetic_order": "ferromagnetic"}, "notes_on_the_results": {"notes": ["The plasma frequency is 4.47 eV along a, 4.19 along b and 3.89 along c, with a root mean square of 4.19.", "The resistivity times λ is 12.6 × 10⁻¹⁶ Ω m² along a, 14.1 along b and 16.1 along c, with a harmonic mean of 14.1.", "The mean plasma frequency is 2.77 eV for the majority spin and 3.14 eV for the minority spin, which add in squares. In these sums the two spins have 0.40 and 0.34 states per eV and atom, with root-mean-square velocities of 4.19 and 5.13 × 10⁵ m/s. With one relaxation time, the current's spin polarisation is 13%, in favour of the minority spin."]}, "run_times": {"this_property": ["r²SCAN single point with band energies, 3 runs (4 atoms, 3,072 k-points, spin-polarised): from 42 s (bands at 136 k-points) to 69 s (bands at 369 k-points) on 16 vCPUs (Intel Xeon), summing to 2.8 min.", "BoltzTraP2, band interpolation and Boltzmann transport, 2 runs (4 atoms, 8 bands): 6 s (136 irreducible k-points) and 6 s (369 irreducible k-points) on 4 vCPUs (AMD EPYC).", "Together these used 46 vCPU-minutes."]}}